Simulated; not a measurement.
{"formula": "Co2NiPd6", "space_group": "Fmmm", "property": "magnetic ground state among collinear orders", "method": {"name": "r²SCAN", "program": "dft", "known_error": "On metals of V to Ni other than oxides and halides in our tests, it told rightly whether a magnet has a net moment or is an antiferromagnet in 82 of 96, made strong magnets' net moments 14% too large on average, and gave moments to 13 of 22 that have no magnetic order. Its competing phases and elements may have used any of our builds. Put on one zero, their energies agreed within 0.13 meV per atom in nine of ten, but about one magnetic run in fifty ended in another state."}, "notes": ["The moments are spins alone, and a site's is that within a sphere whose radius is about 0.4 of its atom's shortest bond.", "A label such as Pd1 counts that element's sites, in the structure's order.", "Moments that are too large can reverse the polarisation's sign, as they do in iron.", "In our tests r²SCAN made most magnetic metals' net moments too large, a few by over half. A weak moment can be several times too large, and even a large one may not be real."], "caution": "Some of these results are doubtful; see the notes after them.", "structure": {"cell": {"a": 3.833, "b": 11.21, "c": 11.528}, "sites": [["Co", "8i", 0, 0, 0.3338], ["Ni", "4a", 0, 0, 0], ["Pd", "8h", 0, 0.3423, 0], ["Pd", "16m", 0, 0.1575, 0.1669]], "relaxed_in": "r²SCAN", "starting_structure": "a guess, made by putting other elements into another crystal's structure, and relaxing or resizing it with learned potentials"}, "values": {"magnetic_order": "ferromagnetic", "kind_of_order_is_decided_in_this_method": true, "net_moment_μB_per_formula_unit": 7.01, "magnetisation_T": 0.66, "site_moments_μB": {"Co": 2.27, "Ni": 1.02, "Pd1": 0.3, "Pd2": 0.3}, "spin_polarisation_at_fermi_level_percent": -61, "list_of_orders": [{"order": "parallel spins", "energy_meV_per_magnetic_atom": 0}, {"order": "spins opposed in none of the Co–Ni pairs at 2.71 Å, none of the Co–Co pairs at 2.72 Å and half of the Ni–Ni pairs at 5.93 Å", "energy_meV_per_magnetic_atom": 18.1}, {"order": "spins opposed in none of the Co–Ni pairs at 2.71 Å, none of the Co–Co pairs at 2.72 Å and all of the Ni–Ni pairs at 5.93 Å", "energy_meV_per_magnetic_atom": 41}, {"order": "spins opposed in all of the Co–Ni pairs at 2.71 Å, all of the Co–Co pairs at 2.72 Å and none of the Ni–Ni pairs at 5.93 Å", "energy_meV_per_magnetic_atom": 119}]}, "ground_state": {"method": "r²SCAN", "program": "dft", "energy_above_hull_meV_per_atom": 0}, "notes_on_the_results": {"notes": ["By their coarse meshes of k-points, the list's energies can be several meV off.", "The polarisation is averaged over about 0.1 eV, and is negative since it favours the minority spin.", "This is the lowest state found from 16 collinear starts. The list's distances and energies, per Co or Ni atom, are from rougher runs with fewer k-points, on the structure relaxed from parallel spins. With the two compared states relaxed and with the full k-points, the best other state of short period (spins opposed in none of the Co–Ni pairs at 2.71 Å, none of Co–Co at 2.72 Å and all of Ni–Ni at 5.93 Å) lies 38 meV per Co or Ni atom higher. An order that turns over less often, as with two layers up and two down, or unevenly, as with one spin in four, lies closer to parallel spins, at +20 meV per Co or Ni atom with the full k-points, but isn't counted as the best other state. The list leaves out further states, from +83 up."]}}